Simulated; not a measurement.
{"material": "P4/mmm FeNi(101) on P-3m1 SrMg₂Bi₂(0001)", "family": "metals on semiconductors and insulators", "design": {"substrate": "SrMg2Bi2", "film": "FeNi", "fit": 1}, "method": "One abrupt interface between two stoichiometric slabs in vacuum, at 0 K, with the film strained to the substrate. Indices are on the axes of each space group's standard setting. Each crystal was relaxed beforehand in r²SCAN+rVV10 in VASP. The learned potential PET-MAD ranked its faces and endings, and with D3 chose the arrangement, and but for magnetic metals and some other magnets set the film's thinning and inner displacements and each slab's far face, which DFT holds as they are. r²SCAN+rVV10 in our DFT code (PAW, 480 eV, dipole correction) relaxed up to 6 Å on each side of the interface, and the same atoms of each slab alone, for up to three pairs of endings. The values are those of the pair with the highest work of separation less the cost of its two cuts, which is the potential's less what the bare slabs gain in DFT. Band edges are those of the unstrained bulk crystals in HSE06, plus any spin–orbit shift, lined up by the atoms' potentials in each slab's middle, and followed to the interface along any field there. The spin–orbit shifts of SrMg₂Bi₂ are HSE06's own, on that build. They're how far the whole zone's edges move, against the mean potential, when the coupling is turned on.", "check_against_measurements": {"summary": "The barriers were compared with published measurements on 249 pairs, whatever face was measured and with a pair's two barriers related by its measured gap, and were 0.45 eV off for electrons and 0.53 for holes (root mean square), with the largest misses on wide gaps. Their differences between two substrates under one metal beat predicting none, though for electrons only narrowly without the gaps of over 5 eV, but those between two metals on one substrate didn't: they were 0.44 eV off against 0.38, though 70% of those measured at 0.2 eV or more had the right sign. The works were compared with those of 62 pairs, mostly from liquid drops on ceramics or glass and then raised by 28% (the median by which the solid metals' calculated surface energies exceed their liquids' measured surface tensions), and were 0.76 J/m² too high on average, most of all on nitrides, SiC and diamond, and their differences were worse than predicting none (1.04 against 0.54 J/m²). The dipole is unchecked. Where two metals' barriers were calculated to differ by 0.65 eV or more, the measured difference was typically a third of that, so a ranking of metals is the calculation's, and may not hold in real contacts. The 25 electron barriers that were calculated at 0.6 eV or less, with 1.5 eV or more for holes, were 0.5 eV too low on average. About a fifth of the library was added after this comparison: most of its magnets, ordered alloys and semimetals, every crystal of over 24 atoms, and those with Pr, Nd or a noble gas. Eleven electron barriers with those metals, seven of them Cr's, were then 0.77 eV off, or 0.43 without Cr on BN, which was 2.2 eV too low. Three more were stopped unfinished.", "properties": {"electron barrier": {"bar": "missed, with an error in a change of substrate of 0.63 eV, against a bar of 0.40 and 1.31 for predicting no change", "least_change_taken_as_resolved": "0.65 eV"}, "hole barrier": {"bar": "missed, with an error in a change of substrate of 0.80 eV, against a bar of 0.40 and 1.71 for predicting no change", "least_change_taken_as_resolved": "0.8 eV"}}, "failed": {"a barrier's change between two metals on one substrate": "an error of 0.44 eV, against a bar of 0.40 and 0.38 for predicting no change", "work of separation": "an error in a change of 1.04 J/m², against a bar of 0.45 and 0.54 for predicting no change"}}, "known_limit": "Against measurements of liquid metals on crystals with a gap, this method's works of separation did worse than predicting no change. They are those of ideal, clean faces, and can be many times the measured ones, above all on diamond, SiC and nitrides.", "warnings": ["r²SCAN often makes a magnetic metal's moments too large, as it may FeNi's.", "Nothing tests how far the two crystals would react in time, or whether this interface could be grown. Other faces, endings or oxygen contents can give very different values."], "caution": "Some of these results are doubtful; see the notes after them.", "substrate": {"formula": "SrMg2Bi2", "space_group": "P-3m1", "lattice_lengths_A": [4.796, 4.796, 7.939], "face": "(0001)", "cells_in_the_ending": 1, "outer_planes_before_relaxing": "Mg, Bi at 1.0 Å, Sr at 3.0 Å", "on_the_relaxed_bare_face": "each element's outermost atom lies at a depth of 0.0 Å for Mg, 0.6 Å for Bi and 2.7 Å for Sr", "hse06_gap_eV": 0.48, "r2scan_rvv10_gap_without_spin_orbit_coupling_eV": 1.14, "spin_orbit_coupling_included": true, "bare_ionisation_energy_eV": 3.39, "bare_electron_affinity_eV": 2.91}, "film": {"formula": "FeNi", "space_group": "P4/mmm", "lattice_lengths_A": [2.498, 2.498, 3.536], "face": "(101)", "cells_in_the_ending": 1, "outer_planes_before_relaxing": "FeNi, FeNi at 2.0 Å", "on_the_relaxed_bare_face": "each element's outermost atom lies at a depth of 0.0 Å for Fe and 0.1 Å for Ni", "note": "The lattice lengths are the unstrained crystal's, and the bare levels the strained film's.", "bare_work_function_eV": 5.11}, "fit": "2 cells of FeNi(101) on 1 of SrMg₂Bi₂(0001), with [1-1-1] along [11-20], in 19.9 Å² and 39 atoms; the film is strained by −4.0% and −4.1% in the plane and +4.4% along its normal", "values": {"electron_barrier_eV": 0.4, "hole_barrier_eV": 0.09, "work_of_separation_J_per_m2": 1.84, "shortest_distance_across_A": 2.39, "interface_dipole_eV": 1.81}, "standard_errors": {}, "definitions": {"electron_barrier_eV": "The substrate's conduction edge less the Fermi level.", "hole_barrier_eV": "The Fermi level less the substrate's valence edge.", "work_of_separation_J_per_m2": "The energy to part the interface into two relaxed slabs, with the film still strained.", "shortest_distance_across_A": "The shortest distance between an atom of the substrate and one of the film.", "interface_dipole_eV": "How far joining raises the film's levels against the substrate's, from where a common vacuum level puts them."}, "search": ["the learned potential PET-MAD, with D3's dispersion, relaxed 32 placings, and has a work of separation of 1.98 J/m² for this one", "SrMg₂Bi₂ ends, before relaxing and in one cell of its face, in Mg, Bi at 1.0 Å, Sr at 3.0 Å", "FeNi ends, before relaxing and in one cell of its face, in FeNi, FeNi at 2.0 Å", "FeNi's (101) is (111) on the fcc-like axes that are often used for it", "the potential has no spin, and was given Cr in place of Fe", "in the search, magnetic FeNi kept its bulk's structure throughout"], "other_endings": [], "bonding": "shortest distance across 2.39 Å (Ni–Mg, the film's atom first); contacts within 1.17 times their covalent radii and 0.7 Å of both atoms' shortest: Ni–Mg 5.0 per nm² at 2.39 Å, Fe–Mg 10.0 per nm² at 3.06 Å, Fe–Bi 10.0 per nm² at 3.08 Å", "magnetism": ["bulk FeNi is ferromagnetic, with 2.9 µB on Fe and 0.7 µB on Ni and 3.5 µB for each formula unit, which came lowest from 10 collinear starts in VASP's r²SCAN before it was relaxed, by 135 meV for each magnetic atom; longer and non-collinear orders weren't tried, and the real crystal's may differ", "in our DFT code's spheres, which differ from VASP's, its magnetic atoms nearest the interface have 3.0 µB on Fe and 0.7 to 0.8 µB on Ni, against 3.0 µB on Fe and 0.8 µB on Ni at the bare face; inside the slab they have 2.8 µB on Fe and 0.7 to 0.8 µB on Ni", "with spins started as in the bulk, the joined cell has 42.1 µB, and its parts 42.5"], "moments_of_the_structures_atoms_bohr_magnetons": [-0.0, -0.0, -0.0, -0.0, -0.0, -0.0, -0.0, -0.0, -0.0, -0.0, 0.0, -0.0, 0.0, -0.0, -0.02, 3.02, 0.79, 2.9, 0.81, 2.82, 0.78, 2.81, 0.76, 2.85, 0.77, 2.98, 0.72, 3.02, 0.8, 2.9, 0.82, 2.82, 0.74, 2.81, 0.79, 2.85, 0.83, 2.99, 0.76], "structure": {"cell_A": [[4.796, 0.0, 0.0], [-2.398, 4.153, 0.0], [0.0, 0.0, 48.0]], "symbols": "Mg Bi Sr Bi Mg Mg Bi Sr Bi Mg Mg Bi Sr Bi Mg Fe Ni Fe Ni Fe Ni Fe Ni Fe Ni Fe Ni Fe Ni Fe Ni Fe Ni Fe Ni Fe Ni Fe Ni", "substrate_atoms": 15, "positions_from_the_learned_potential_A": [[2.4, 1.39, 6.96], [-0.0, 2.77, 7.54], [0.0, 0.0, 9.66], [2.4, 1.38, 11.69], [-0.0, 2.77, 12.66], [2.4, 1.38, 14.65], [-0.0, 2.77, 15.61], [0.0, 0.0, 17.62], [2.4, 1.38, 19.63], [-0.0, 2.77, 20.59], [2.4, 1.38, 22.58], [-0.0, 2.77, 23.55], [2.39, 4.14, 25.51], [2.41, 1.38, 27.64], [0.01, 2.77, 28.1], [-0.75, 3.7, 41.04], [2.85, 1.63, 41.04], [2.85, 3.01, 38.9], [0.45, 3.01, 38.9], [1.65, 2.32, 36.77], [-0.75, 2.32, 36.77], [-0.75, 3.71, 34.64], [2.85, 1.63, 34.64], [2.85, 3.01, 32.51], [0.45, 3.01, 32.51], [1.65, 2.32, 30.38], [-0.74, 2.32, 30.38], [0.45, 1.63, 41.04], [1.65, 3.7, 41.04], [4.05, 0.93, 38.9], [1.65, 0.93, 38.9], [2.85, 0.24, 36.77], [0.45, 0.24, 36.77], [0.45, 1.63, 34.64], [1.65, 3.71, 34.64], [4.05, 0.94, 32.51], [1.65, 0.94, 32.51], [2.85, 0.25, 30.38], [0.45, 0.25, 30.38]], "relaxed_positions_A": [[2.4, 1.39, 6.96], [-0.0, 2.77, 7.54], [0.0, 0.0, 9.66], [2.4, 1.38, 11.69], [0.0, 2.77, 12.66], [2.4, 1.38, 14.65], [0.0, 2.77, 15.61], [0.0, 0.0, 17.62], [2.4, 1.38, 19.63], [0.0, 2.77, 20.59], [2.4, 1.38, 22.58], [0.0, 2.77, 23.55], [2.39, 4.15, 25.56], [2.38, 1.38, 27.6], [-0.04, 2.75, 28.38], [0.02, 4.19, 41.08], [3.62, 2.11, 41.08], [3.62, 3.5, 38.95], [1.22, 3.5, 38.95], [2.42, 2.8, 36.82], [0.02, 2.8, 36.82], [0.08, 4.22, 34.74], [3.67, 2.13, 34.74], [3.65, 3.52, 32.71], [1.28, 3.51, 32.6], [2.27, 2.69, 30.39], [-0.13, 2.69, 30.77], [1.22, 2.11, 41.08], [2.42, 4.19, 41.08], [4.82, 1.42, 38.95], [2.42, 1.42, 38.95], [3.62, 0.73, 36.82], [1.22, 0.73, 36.82], [1.28, 2.14, 34.74], [2.47, 4.21, 34.75], [4.87, 1.41, 32.72], [2.48, 1.44, 32.54], [3.46, 0.62, 30.39], [1.07, 0.62, 30.6]], "largest_force_eV_per_A": 0.061}, "notes_on_the_results": {"warnings": ["The comparison with measurements had no search of the whole zone, and took every spin–orbit shift from r²SCAN, so it doesn't test how the edges of SrMg₂Bi₂ are found here."]}, "run_times": ["structure search with the learned potential PET-MAD and D3 (39 atoms): 78 s on 16 vCPUs (AMD EPYC).", "r²SCAN+rVV10 potentials and edges of a bulk crystal in our DFT code (5 atoms): 5 s on 16 vCPUs (AMD EPYC).", "HSE06 band edges of a bulk crystal in our DFT code (5 atoms): 10 s on 16 vCPUs (AMD EPYC).", "r²SCAN+rVV10 relaxation of a slab in our DFT code, 3 runs (15 to 39 atoms): 41 to 713 s each on 16 vCPUs (AMD EPYC, Intel Xeon).", "r²SCAN+rVV10 single point of a slab in our DFT code, 3 runs (15 to 39 atoms): 16 to 221 s each on 16 vCPUs (AMD EPYC).", "HSE06 band edges of SrMg₂Bi₂, at listed points and over the zone, in our DFT code (5 atoms): 22 s on 16 vCPUs (Intel Xeon).", "HSE06 band edges of SrMg₂Bi₂ over the zone, without and with spin–orbit coupling, each started from r²SCAN, in our DFT code (5 atoms): 219 s on 16 vCPUs (Intel Xeon)."]}